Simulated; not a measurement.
{"formula": "LaEuTe4", "space_group": "P4mm", "property": "plasma frequency and Fermi velocity", "method": {"name": "r²SCAN+rVV10", "program": "The DFT code and BoltzTraP2 26.3.1", "known_error": "In our tests on 28 metals, its plasma frequencies missed the measured ones by 13% in the median and were mostly too high, most of all in the magnets Fe and FeSn, at 1.7 and 2.6 times the measured."}, "notes": ["BoltzTraP2 interpolated the bands from 720 irreducible k-points. The sums over the Fermi surface are at 300 K, without spin–orbit coupling. The plasma frequency is Drude's, unscreened. All electrons are taken to have one mean free path λ, which isn't calculated. Correlations that make electrons heavier are left out.", "These are the figures of the magnetic order that is given, and can change much with that order.", "The remaining notes are on the crystal's structure and ground state.", "r²SCAN puts Eu's filled 4f levels too high, which narrows the gap of a compound of divalent Eu or closes it, and its volume can be 5% too small."], "caution": "The crystal's structure or ground state is in some doubt; see the notes after the results.", "values": {"plasma_frequency_eV": 4.09, "rms_fermi_velocity_1e5_m_per_s": 5.41, "resistivity_times_mean_free_path_1e-16_ohm_m2": 24.3, "lowest_plasma_frequency_eV": 0.7, "highest_plasma_frequency_eV": 4.98, "resistivity_times_mean_free_path_along_best_axis_1e-16_ohm_m2": 16.8, "resistivity_times_mean_free_path_along_worst_axis_1e-16_ohm_m2": 233, "spin_polarisation_of_current_percent": -35}, "structure": {"cell": {"a": 4.473, "c": 9.425}, "sites": [["La", "1a", 0, 0, 0], ["Eu", "1b", 0.5, 0.5, 0.4328], ["Te", "1a", 0, 0, 0.3508], ["Te", "1b", 0.5, 0.5, 0.0853], ["Te", "2c", 0.5, 0, 0.7206]], "relaxed_in": "r²SCAN+rVV10", "starting_structure": "a guess, made by putting other elements into another crystal's structure, and relaxing or resizing it with learned potentials"}, "ground_state": {"method": "r²SCAN+rVV10", "program": "dft", "energy_above_hull_meV_per_atom": 0, "magnetic_order": "ferromagnetic", "kind_of_order_is_decided_in_this_method": false}, "notes_on_the_results": {"notes": ["The plasma frequency is 4.98 eV in the ab plane and 0.70 along c, with a root mean square of 4.09.", "The resistivity times λ is 16.8 × 10⁻¹⁶ Ω m² in the ab plane and 233 along c, with a harmonic mean of 24.3.", "The mean plasma frequency is 2.32 eV for the majority spin and 3.36 eV for the minority spin, which add in squares. In these sums the two spins have 0.61 and 0.07 states per eV and atom, with root-mean-square velocities of 3.25 and 13.7 × 10⁵ m/s. With one relaxation time, the current's spin polarisation is 35%, in favour of the minority spin.", "The remaining notes are on the crystal's structure and ground state.", "The magnetic order is undecided, since the lowest states are too close to rank with confidence.", "r²SCAN+rVV10 can choose the wrong magnetic order in a metal."]}, "run_times": {"this_property": ["r²SCAN+rVV10 single point with band energies, 7 runs (6 atoms, 512 k-points, spin-polarised): from 18 s (bands at 288 k-points) to 88 s (bands at 720 k-points) on 16 vCPUs, summing to 4.7 min.", "BoltzTraP2, band interpolation and Boltzmann transport, 4 runs (6 atoms, 15 bands): from 21 s (126 irreducible k-points) to 24 s (50 irreducible k-points) on 4 vCPUs (Intel Xeon), summing to 90 s.", "Together these used 81 vCPU-minutes."]}}